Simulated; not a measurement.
{"series": "Adsorption of SiMe3(OMe) on TiN(111)", "what_changes": "how the surface is ended", "about": "These values are gathered from the members' own records, and the series may have further members that aren't given here. A pair of members is compared in the methods that have both. The methods disagree on it if two put it in opposite orders, each by more than any stated margin, and it's otherwise too close to tell if one is within that margin. Signs are counted likewise. A percentage is null where the mean size is within the margin. Agreement between methods doesn't show that they're right.", "quantities": [{"quantity": "adsorption energy, in eV", "methods_and_checks": ["Plane-wave PAW DFT, with one adsorbate in a periodic slab's cell. A learned potential proposed the poses, r²SCAN+rVV10 relaxed the best, and the other functionals took its lowest structure, which they relaxed again on metals and left as it was elsewhere, so another form may be lower in them. Each value is for the lowest structure found in which the adsorbate stays whole, counted from the clean slab and the free adsorbate, and is negative for binding. A member that reacted in every start, or in effect in its lowest structure, is missing. Reactions weren't searched for and no barrier was calculated, so a member with no remark on a lower product may be only metastable too. Members can also differ in their cell, as each one's coverage shows, and unlike surfaces in their slab's thickness and in how fully they're ended."], "members": [{"member": "TiN(111), with a full layer of NH in the places of the next N", "note": "1.1 per nm²; no bond to the surface; its class is unchecked against measurements", "r²SCAN+rVV10": -0.54, "rev-vdW-DF2": -0.46, "vdW-DF2": -0.49}, {"member": "TiN(111), with a full layer of O in the places of the next N", "note": "1.1 per nm²; O bonded to the surface's Ti at 2.01 Å, with 3 Ti–N bonds of the slab opened; its class is unchecked against measurements", "r²SCAN+rVV10": -0.86, "rev-vdW-DF2": -0.74, "vdW-DF2": -1.35}, {"member": "TiN(111), with a full layer of O in the places of the next N, and H on one O in three", "note": "1.1 per nm²; hydrogen-bonded; its class is unchecked against measurements", "r²SCAN+rVV10": -0.9, "rev-vdW-DF2": -0.83, "vdW-DF2": -0.8}], "agreement": {"margin": 0.05, "all methods": {"on_each_member's_sign": {"agree": 3, "disagree": 0}, "on_each_pair's_order": {"agree": 2, "disagree": 1}}, "rev-vdW-DF2 against r²SCAN+rVV10": {"on_each_member's_sign": {"agree": 3, "disagree": 0}, "on_each_pair's_order": {"agree": 2, "disagree": 0, "too_close_to_tell": 1}, "mean_difference": 0.09, "mean_absolute_difference_as_percent_of_the_mean_size": 11.7, "mean_absolute_difference_in_changes_between_members_as_percent_of_their_mean_size": 13.9}, "vdW-DF2 against r²SCAN+rVV10": {"on_each_member's_sign": {"agree": 3, "disagree": 0}, "on_each_pair's_order": {"agree": 2, "disagree": 0, "too_close_to_tell": 1}, "mean_difference": -0.113, "mean_absolute_difference_as_percent_of_the_mean_size": 27.8, "mean_absolute_difference_in_changes_between_members_as_percent_of_their_mean_size": 163.9}}}]}